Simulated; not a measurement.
{"title": "Ordered monolayers of R–COOH (R = dodecyl) on bare TiC(100)", "method": "Plane-wave PAW DFT in VASP 6.6.1, at 0 K with no vibrations. rev-vdW-DF2 relaxed the structures, and r²SCAN+rVV10, optB88-vdW and BEEF-vdW are single points on those. The three vdW-DFs use VASP's recommended PAW datasets at 500 eV, and r²SCAN+rVV10 harder ones at 600 eV. The single points have real-space projectors, a dipole correction and on a metal a finer mesh of k-points than the relaxations. Smearing is Gaussian, of 0.15 eV on a metal and otherwise 0.03, and energies are extrapolated to none. At each density, rigid molecules with extended chains were packed from random starts, the learned potential PET-MAD-S with D3 relaxed and varied the best of those, and DFT relaxed the lowest few. The free molecule is the lowest of up to four conformers, with its chain extended.", "known_errors": "This kind of calculation missed our marks against measured monolayers, each of which was compared at its measured density, or else at the one with the lowest energy per molecule. For 33 layers the change of work function was off by 0.5 to 0.6 eV (69 to 87%, by the functional), mostly too negative, which is about as poor as guessing one value. Only 8 of those were measured from a clean face, and there rev-vdW-DF2 was off by 0.4 eV (56%). The tilts of 22 were off by 23° (109%), mostly too large. The thicknesses of 13 were off by 18%, and the densities of 18 by 19%, both mostly too small. The energies are unchecked. A second, harder search of 55 random layers found a packing over 0.1 eV lower for 3 of them, by up to 0.3 eV (16%). It moved their changes of work function, which depend strongly on the packing, by about 0.14 eV (12%) on average, and by up to 1.6 eV. Finer k-points moved 16 layers' energies by at most 0.02 eV (0.3% on average). The layer is a perfect crystal with at most three molecules in its cell, on a flat face. So small a cell can space the heads unevenly, which overstates a layer's crowding. A real layer has disordered chains, domains and pinholes, and may rebuild the face, as thiolates do on Cu, Ag and Au by binding adatoms. The search started from the stated form of the head, with acidic protons free to move, so another form may be lower. No barrier to forming the layer, or to its falling apart, was calculated. The energies leave out the entropy that a gas loses on binding, and any solvent, so they don't by themselves say which density forms. ", "face": {"name": "bare TiC(100)", "made": "The slab was cut from the bulk crystal, with 4 atomic layers. The lowest 2 are held at the bulk's places. It keeps the lattice constants of r²SCAN+rVV10, and was relaxed again in each layer's own cell.", "known_error": "This slab is thin: with four more planes, two layers' changes of work function moved by 0.10 and 0.06 eV (5 and 19%), and the energy moved by at most 0.05 eV (4%)."}, "molecule": {"formula": "C₁₃H₂₆O₂", "smiles": "OC(=O)CCCCCCCCCCCC", "R": "dodecyl"}, "equation": "R–COOH → RCOO* + ½ H₂", "notation": "* marks what is on the face, and a negative energy is downhill from the clean face and the gas. A tilt is from the face's normal, and the thickness runs from the clean face's highest atom to each molecule's highest, both other than H, and is averaged over the cell's molecules. The change of work function is that of the vacuum level over the face, against that under the slab.", "layers": [{"molecules_per_nm²": 5.36, "area_per_molecule_Å²": 18.7, "molecules_in_the_cell": 1, "k_points": "10×10", "energy_of_the_equation_per_molecule_eV": {"rev-vdW-DF2": -1.86, "r²SCAN+rVV10": -1.94, "optB88-vdW": -2.46, "BEEF-vdW": -1.33}, "energy_per_area_in_rev-vdW-DF2_eV_per_nm²": -10.0, "change_of_work_function_eV": {"rev-vdW-DF2": -0.37, "r²SCAN+rVV10": -0.34, "optB88-vdW": -0.34, "BEEF-vdW": -0.2}, "work_function_of_the_clean_slab_eV": {"rev-vdW-DF2": 4.66, "r²SCAN+rVV10": 4.54, "optB88-vdW": 4.69, "BEEF-vdW": 4.64}, "tilt_of_each_tail_degrees": [24], "thickness_Å": 16.6, "gauche_bonds_within_the_cell's_tails": 0, "each_molecule's_bonds_to_the_face_Å": ["O–Ti 2.05, O–Ti 2.08"], "packings_relaxed_with_the_potential": 66, "DFT's_other_packings_above_it_eV_per_molecule": [0.01, 0.01]}, {"molecules_per_nm²": 4.29, "area_per_molecule_Å²": 23.3, "molecules_in_the_cell": 2, "k_points": "4×10", "energy_of_the_equation_per_molecule_eV": {"rev-vdW-DF2": -1.98, "r²SCAN+rVV10": -2.01, "optB88-vdW": -2.55, "BEEF-vdW": -1.67}, "energy_per_area_in_rev-vdW-DF2_eV_per_nm²": -8.5, "change_of_work_function_eV": {"rev-vdW-DF2": -0.5, "r²SCAN+rVV10": -0.48, "optB88-vdW": -0.47, "BEEF-vdW": -0.34}, "work_function_of_the_clean_slab_eV": {"rev-vdW-DF2": 4.71, "r²SCAN+rVV10": 4.55, "optB88-vdW": 4.7, "BEEF-vdW": 4.65}, "tilt_of_each_tail_degrees": [40, 38], "thickness_Å": 14.6, "gauche_bonds_within_the_cell's_tails": 0, "each_molecule's_bonds_to_the_face_Å": ["O–Ti 2.06, O–Ti 2.06", "O–Ti 2.05, O–Ti 2.07"], "packings_relaxed_with_the_potential": 80, "DFT's_other_packings_above_it_eV_per_molecule": [0.04, 0.04]}, {"molecules_per_nm²": 3.57, "area_per_molecule_Å²": 28.0, "molecules_in_the_cell": 1, "k_points": "6×10", "energy_of_the_equation_per_molecule_eV": {"rev-vdW-DF2": -1.97, "r²SCAN+rVV10": -2.02, "optB88-vdW": -2.53, "BEEF-vdW": -1.66}, "energy_per_area_in_rev-vdW-DF2_eV_per_nm²": -7.0, "change_of_work_function_eV": {"rev-vdW-DF2": -0.41, "r²SCAN+rVV10": -0.39, "optB88-vdW": -0.39, "BEEF-vdW": -0.28}, "work_function_of_the_clean_slab_eV": {"rev-vdW-DF2": 4.72, "r²SCAN+rVV10": 4.56, "optB88-vdW": 4.71, "BEEF-vdW": 4.66}, "tilt_of_each_tail_degrees": [50], "thickness_Å": 12.5, "gauche_bonds_within_the_cell's_tails": 0, "each_molecule's_bonds_to_the_face_Å": ["O–Ti 2.05, O–Ti 2.07"], "packings_relaxed_with_the_potential": 79, "DFT's_other_packings_above_it_eV_per_molecule": [0.01, 0.06]}], "between_the_densities": {"molecules_per_nm²_with_the_lowest_energy_per_molecule": {"rev-vdW-DF2": 4.29, "r²SCAN+rVV10": 3.57, "optB88-vdW": 4.29, "BEEF-vdW": 4.29}, "one_density_is_within_0.05_eV_of_the_lowest_in_every_method": true, "energy_of_each_added_molecule_eV": {"from 3.57 to 4.29 per nm²": {"rev-vdW-DF2": -2.1, "r²SCAN+rVV10": -2.0, "optB88-vdW": -2.7, "BEEF-vdW": -1.7}, "from 4.29 to 5.36 per nm²": {"rev-vdW-DF2": -1.4, "r²SCAN+rVV10": -1.6, "optB88-vdW": -2.1, "BEEF-vdW": 0.0}}, "note": "An added molecule's energy is a small difference between two layers, which magnifies their errors several times."}, "structure_of_one_layer": {"molecules_per_nm²": 4.29, "cell_Å": [[-0.0, 11.016, 0.0], [-4.237, -0.847, 0.0], [0.0, 0.0, 42.0]], "atoms_Å": ["Ti -0.42 2.12 1.00 held", "C -2.54 1.69 1.00 held", "Ti -2.54 1.69 3.16 held", "C -0.42 2.12 3.16 held", "Ti -0.42 2.10 5.32", "C -2.53 1.69 5.30", "Ti -2.54 1.71 7.53", "C -2.96 3.82 7.47", "Ti -2.97 3.81 1.00 held", "C -0.85 4.24 1.00 held", "Ti -0.85 4.24 3.16 held", "C -2.97 3.81 3.16 held", "Ti -2.96 3.81 5.31", "C -0.85 4.24 5.30", "Ti -0.84 4.24 7.37", "C -1.22 6.31 7.45", "Ti -3.81 8.05 1.00 held", "C -1.69 8.47 1.00 held", "Ti -1.69 8.47 3.16 held", "C -3.81 8.05 3.16 held", "Ti -3.81 8.04 5.33", "C -1.70 8.46 5.31", "Ti -1.71 8.48 7.53", "C -2.15 -0.46 7.44", "Ti -2.12 -0.42 1.00 held", "C 0.00 0.00 1.00 held", "Ti 0.00 0.00 3.16 held", "C -2.12 -0.42 3.16 held", "Ti -2.12 -0.42 5.33", "C -0.01 0.00 5.30", "Ti -0.01 -0.01 7.53", "C -0.39 2.17 7.44", "Ti -1.27 6.36 1.00 held", "C -3.39 5.93 1.00 held", "Ti -3.39 5.93 3.16 held", "C -1.27 6.36 3.16 held", "Ti -1.28 6.37 5.32", "C -3.38 5.94 5.30", "Ti -3.38 5.92 7.55", "C -3.86 8.08 7.44", "O -2.18 1.54 9.55", "C -1.19 0.98 10.13", "O -0.31 0.27 9.54", "C -1.01 1.23 11.61", "C -0.68 2.71 11.90", "C -0.28 2.88 13.36", "C -0.01 4.32 13.80", "C 0.49 4.39 15.24", "C 0.69 5.81 15.79", "C 1.26 5.82 17.20", "C 1.39 7.21 17.81", "C 1.99 7.21 19.21", "C 2.09 8.60 19.84", "C 2.69 8.61 21.24", "C 2.78 10.00 21.85", "H -1.94 0.95 12.13", "H -0.20 0.58 11.98", "H 0.15 3.03 11.23", "H -1.55 3.34 11.65", "H 0.62 2.27 13.57", "H -1.08 2.46 14.01", "H -0.93 4.92 13.69", "H 0.74 4.78 13.12", "H -0.22 3.85 15.90", "H 1.45 3.83 15.32", "H -0.28 6.34 15.78", "H 1.36 6.37 15.11", "H 2.25 5.32 17.20", "H 0.61 5.20 17.86", "H 2.01 7.85 17.14", "H 0.39 7.69 17.84", "H 3.00 6.75 19.18", "H 1.38 6.56 19.87", "H 2.69 9.26 19.18", "H 1.08 9.06 19.87", "H 2.09 7.95 21.90", "H 3.70 8.16 21.20", "H 3.25 9.99 22.84", "H 1.78 10.45 21.96", "H 3.37 10.68 21.21", "O -3.14 6.24 9.58", "C -2.50 7.18 10.15", "O -1.91 8.13 9.53", "C -2.37 7.15 11.66", "C -2.04 8.51 12.28", "C -1.79 8.44 13.78", "C -1.46 9.82 14.37", "C -1.14 9.83 15.86", "C -0.82 11.23 16.38", "C -0.45 11.27 17.86", "C -0.15 12.68 18.37", "C 0.25 12.72 19.85", "C 0.56 14.12 20.37", "C 0.96 14.15 21.84", "C 1.28 15.55 22.35", "H -3.29 6.70 12.08", "H -1.55 6.42 11.87", "H -1.16 8.93 11.76", "H -2.88 9.20 12.06", "H -0.95 7.75 13.99", "H -2.67 8.02 14.30", "H -2.30 10.51 14.17", "H -0.59 10.24 13.82", "H -1.99 9.40 16.43", "H -0.28 9.16 16.06", "H -1.69 11.89 16.20", "H 0.01 11.66 15.78", "H 0.43 10.62 18.03", "H -1.27 10.83 18.46", "H 0.67 13.12 17.76", "H -1.03 13.33 18.21", "H 1.13 12.06 20.00", "H -0.56 12.27 20.45", "H 1.38 14.56 19.76", "H -0.32 14.77 20.21", "H 0.14 13.71 22.45", "H 1.83 13.49 22.00", "H 1.58 15.54 23.41", "H 0.40 16.21 22.26", "H 2.10 16.01 21.77"]}, "run_times": ["rev-vdW-DF2 relaxation of a molecule in VASP, with the learned potential PET-MAD-S choosing the steps, 2 runs (41 atoms): 335 to 336 s each on 32 vCPUs (AMD EPYC).", "single points of a molecule in VASP, in rev-vdW-DF2, optB88-vdW, BEEF-vdW (41 atoms): 373 s on 32 vCPUs (AMD EPYC).", "single points of a molecule in VASP, in r²SCAN+rVV10 (41 atoms): 443 s on 32 vCPUs (AMD EPYC).", "rev-vdW-DF2 relaxation of a molecule in VASP, with the learned potential PET-MAD-S choosing the steps (2 atoms): 160 s on 8 vCPUs (AMD EPYC).", "single points of a molecule in VASP, in rev-vdW-DF2, optB88-vdW, BEEF-vdW (2 atoms): 206 s on 8 vCPUs (AMD EPYC).", "single points of a molecule in VASP, in r²SCAN+rVV10 (2 atoms): 183 s on 8 vCPUs (AMD EPYC).", "search over packings with the learned potential PET-MAD-S and D3, 2 runs (56 to 64 atoms): 197 to 243 s each on 16 vCPUs (AMD EPYC).", "rev-vdW-DF2 relaxation in VASP, with the learned potential PET-MAD-S choosing the steps, 9 runs (56 to 120 atoms): 664 to 2,855 s each on 32 vCPUs (AMD EPYC, Intel Xeon).", "rev-vdW-DF2 relaxation in VASP, with the learned potential PET-MAD-S choosing the steps, 7 runs (16 to 40 atoms): 494 to 1,579 s each on 16 vCPUs (AMD EPYC, Intel Xeon).", "single points in VASP, in rev-vdW-DF2, optB88-vdW, BEEF-vdW, 4 runs (56 to 120 atoms): 1,112 to 3,138 s each on 32 vCPUs (AMD EPYC, Intel Xeon).", "single points in VASP, in r²SCAN+rVV10, 6 runs (16 to 120 atoms): 1,610 to 8,278 s each on 32 vCPUs (AMD EPYC, Intel Xeon).", "single points in VASP, in rev-vdW-DF2, with spin, 3 runs (56 to 120 atoms): 362 to 1,170 s each on 32 vCPUs (AMD EPYC, Intel Xeon).", "single points in VASP, in rev-vdW-DF2, optB88-vdW, BEEF-vdW, 4 runs (16 to 40 atoms): 1,824 to 3,763 s each on 16 vCPUs (AMD EPYC, Intel Xeon).", "search over packings with the learned potential PET-MAD-S and D3 (120 atoms): 653 s on 32 vCPUs (AMD EPYC)."]}